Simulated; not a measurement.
{"material": "F-43m ScAuSn(110) on I-42d AgAlSe₂(101)", "family": "junctions of semiconductors and insulators", "design": {"substrate": "AgAlSe2", "film": "ScAuSn", "fit": 1}, "method": "One abrupt interface between two stoichiometric slabs in vacuum, at 0 K, with the film strained to the substrate. Indices are on the axes of each space group's standard setting. Each crystal was relaxed beforehand in r²SCAN+rVV10 in VASP. The learned potential PET-MAD ranked its faces and endings, and with D3 chose the arrangement, and but for magnetic metals and some other magnets set the film's thinning and inner displacements and each slab's far face, which DFT holds as they are. r²SCAN+rVV10 in our DFT code (PAW, 480 eV, dipole correction) relaxed up to 6 Å on each side of the interface, and the same atoms of each slab alone, for up to three pairs of endings. The values are those of the pair with the highest work of separation less the cost of its two cuts, which is the potential's less what the bare slabs gain in DFT. Band edges are those of the unstrained bulk crystals in HSE06, plus any spin–orbit shift from r²SCAN in VASP, lined up by the atoms' potentials in each slab's middle, and followed to the interface along any field there.", "check_against_measurements": {"summary": "The valence offsets were compared with published measurements on 103 pairs, whatever face was measured, and the conduction offsets on 40, many of them derived from measured gaps. They were 0.91 and 0.93 eV off (root mean square). Half of the valence offsets were within 0.38 eV, but 19 missed by over 1 eV, and the worst by 3.9 eV. Sorted afterwards, those with a face that is said to be made neutral by a partly filled plane, or with a warning of a field, did no better than predicting no change, and those with a gap of over 6 eV were about 1.2 eV off. The work and the dipole are unchecked. About a fifth of the library was added after this comparison: most of its magnets, ordered alloys and semimetals, every crystal of over 24 atoms, and those with Pr, Nd or a noble gas.", "properties": {"valence offset": {"bar": "missed, with a mean error in a change of 0.92 eV, against a bar of 0.35 and 1.76 for predicting no change", "least_change_taken_as_resolved": "0.95 eV"}, "conduction offset": {"bar": "missed, with a mean error in a change of 0.70 eV, against a bar of 0.35 and 1.42 for predicting no change", "least_change_taken_as_resolved": "0.95 eV"}}}, "known_limit": "Our DFT code often warns that a k-mesh, which is shifted off Γ, lacks the crystal's symmetry. For 107 bulk crystals with that warning, the HSE06 gaps were within 0.1 eV of VASP's. Its effect on the slabs is untested.", "warnings": ["Nothing tests how far the two crystals would react in time, or whether this interface could be grown. Other faces, endings or oxygen contents can give very different values."], "caution": "Some of these results are doubtful; see the notes after them.", "substrate": {"formula": "AgAlSe2", "space_group": "I-42d", "lattice_lengths_A": [5.976, 5.976, 10.875], "face": "(101)", "cells_in_the_ending": 1, "outer_planes_before_relaxing": "Ag, Se at 0.7 Å, Ag at 1.3 Å, Se at 2.2 Å", "on_the_relaxed_bare_face": "each element's outermost atom lies at a depth of 0.0 Å for Se, 0.6 Å for Ag and 2.1 Å for Al", "hse06_gap_eV": 2.31, "r2scan_rvv10_gap_without_spin_orbit_coupling_eV": 1.78, "spin_orbit_coupling_included": true, "bare_ionisation_energy_eV": 6.17, "bare_electron_affinity_eV": 3.86}, "film": {"formula": "ScAuSn", "space_group": "F-43m", "lattice_lengths_A": [6.45, 6.45, 6.45], "face": "(110)", "cells_in_the_ending": 1, "outer_planes_before_relaxing": "ScAuSn, ScAuSn at 2.3 Å", "on_the_relaxed_bare_face": "each element's outermost atom lies at a depth of 0.0 Å for Sn, 0.4 Å for Au and 0.4 Å for Sc", "note": "The lattice lengths are the unstrained crystal's, and the bare levels the strained film's.", "hse06_gap_eV": 0.16, "r2scan_rvv10_gap_without_spin_orbit_coupling_eV": 0.22, "spin_orbit_coupling_included": true, "bare_ionisation_energy_eV": 4.15, "bare_electron_affinity_eV": 3.99}, "fit": "4 cells of ScAuSn(110) on 3 of AgAlSe₂(101), with [1-1-1] along [1-3-1], in 111.2 Å² and 216 atoms; the film is strained by −1.7% and −3.8% in the plane and +2.4% along its normal", "values": {"valence_offset_eV": 1.62, "conduction_offset_eV": -0.53, "work_of_separation_J_per_m2": 1.43, "shortest_distance_across_A": 2.52, "interface_dipole_eV": -0.4, "alignment": "straddling (type I), with the lower conduction edge in ScAuSn and the higher valence edge in ScAuSn"}, "standard_errors": {}, "definitions": {"valence_offset_eV": "The film's valence edge less the substrate's.", "conduction_offset_eV": "The film's conduction edge less the substrate's.", "work_of_separation_J_per_m2": "The energy to part the interface into two relaxed slabs, with the film still strained.", "shortest_distance_across_A": "The shortest distance between an atom of the substrate and one of the film.", "interface_dipole_eV": "How far joining raises the film's levels against the substrate's, from where a common vacuum level puts them."}, "search": ["the learned potential PET-MAD, with D3's dispersion, relaxed 32 placings of 2 pairs of endings, and has a work of separation of 1.32 J/m² for this one", "AgAlSe₂ ends, before relaxing and in one cell of its face, in Ag, Se at 0.7 Å, Ag at 1.3 Å, Se at 2.2 Å", "ScAuSn ends, before relaxing and in one cell of its face, in ScAuSn, ScAuSn at 2.3 Å"], "other_endings": ["in the same DFT with AgAlSe₂ ending in Se, Al at 0.5 Å, Se at 1.1 Å, Al at 1.8 Å, which ranks 0.29 J/m² behind: valence offset +1.90 eV, conduction offset −0.25 eV, dipole −0.34 eV and work of separation 1.13 J/m², with a bare ionisation energy of 6.39 eV for AgAlSe₂ and Au–Al nearest across (its joined cell's furthest atom, of Al, moved 0.60 Å; less sure, for next to no gap in the joined cell)"], "bonding": "shortest distance across 2.52 Å (Sc–Se, the film's atom first); contacts within 1.17 times their covalent radii and 0.7 Å of both atoms' shortest: Sc–Se 3.6 per nm² at 2.52–2.86 Å, Sn–Ag 7.2 per nm² at 2.73–3.10 Å, Au–Se 1.8 per nm² at 2.75–2.77 Å, Au–Ag 5.4 per nm² at 2.75–2.93 Å, Sc–Ag 5.4 per nm² at 2.87–3.35 Å", "structure": {"cell_A": [[8.964, 6.205, 0.0], [-8.964, 6.205, 0.0], [0.0, 0.0, 56.0]], "symbols": "Se Al Se Al Se Ag Se Ag Se Al Se Al Se Ag Se Ag Se Al Se Al Se Ag Se Ag Se Al Se Al Se Ag Se Ag Se Al Se Al Se Ag Se Ag Se Al Se Al Se Ag Se Ag Se Al Se Al Se Ag Se Ag Se Al Se Al Se Ag Se Ag Se Al Se Al Se Ag Se Ag Se Al Se Al Se Ag Se Ag Se Al Se Al Se Ag Se Ag Se Al Se Al Se Ag Se Ag Sc Au Sn Sc Au Sn Sc Au Sn Sc Au Sn Sc Au Sn Sc Au Sn Sc Au Sn Sc Au Sn Sc Au Sn Sc Au Sn Sc Au Sn Sc Au Sn Sc Au Sn Sc Au Sn Sc Au Sn Sc Au Sn Sc Au Sn Sc Au Sn Sc Au Sn Sc Au Sn Sc Au Sn Sc Au Sn Sc Au Sn Sc Au Sn Sc Au Sn Sc Au Sn Sc Au Sn Sc Au Sn Sc Au Sn Sc Au Sn Sc Au Sn Sc Au Sn Sc Au Sn Sc Au Sn Sc Au Sn Sc Au Sn Sc Au Sn Sc Au Sn Sc Au Sn Sc Au Sn", "substrate_atoms": 96, "positions_from_the_learned_potential_A": [[-1.41, 6.73, 6.6], [-0.37, 8.46, 7.71], [-4.32, 4.37, 7.42], [0.03, 12.35, 8.26], [1.64, 8.09, 8.85], [3.16, 10.18, 9.55], [-7.7, 5.69, 10.28], [0.01, 7.61, 10.87], [-4.48, 3.41, 11.77], [0.0, 11.42, 12.23], [1.71, 7.12, 12.89], [2.99, 9.04, 13.54], [1.49, 10.84, 14.01], [0.0, 6.65, 14.85], [-1.71, 8.56, 15.51], [-0.0, 10.47, 16.16], [1.49, 6.29, 17.01], [2.99, 8.09, 17.47], [1.71, 10.0, 18.12], [-5.98, 5.71, 18.78], [-1.49, 7.52, 19.24], [-0.0, 9.53, 20.09], [-4.7, 5.24, 20.74], [3.04, 7.1, 21.43], [1.52, 9.13, 22.26], [-5.9, 4.72, 22.74], [-1.37, 6.63, 23.26], [-0.16, 8.61, 23.88], [-4.29, 4.23, 24.46], [-2.23, 5.9, 25.61], [0.66, 7.98, 25.99], [3.99, 9.06, 26.65], [-7.38, 6.73, 6.6], [2.62, 2.25, 7.71], [-1.33, 10.57, 7.42], [3.02, 6.14, 8.26], [-4.34, 8.09, 8.85], [-2.82, 10.18, 9.55], [4.26, 5.69, 10.28], [-5.96, 7.61, 10.87], [-1.49, 9.61, 11.77], [2.99, 5.21, 12.23], [-4.26, 7.12, 12.89], [-2.99, 9.04, 13.54], [4.48, 4.64, 14.01], [-5.98, 6.65, 14.85], [1.28, 2.36, 15.51], [2.99, 4.27, 16.16], [-4.48, 6.29, 17.01], [-2.99, 8.09, 17.47], [4.7, 3.8, 18.12], [5.98, 5.71, 18.78], [1.49, 1.31, 19.24], [2.99, 3.33, 20.09], [7.25, 5.24, 20.74], [-3.07, 7.19, 21.31], [-4.5, 9.17, 22.25], [5.98, 4.78, 22.71], [-7.21, 6.6, 23.48], [2.98, 2.4, 24.01], [-1.56, 10.41, 24.51], [0.4, 12.08, 25.62], [-4.87, 8.24, 26.13], [4.91, 4.6, 26.08], [4.57, 6.73, 6.6], [5.6, 8.46, 7.71], [1.66, 4.37, 7.42], [-2.96, 6.14, 8.26], [-1.35, 1.89, 8.85], [0.17, 3.98, 9.55], [-1.72, 5.69, 10.28], [5.99, 7.61, 10.87], [1.49, 3.41, 11.77], [-2.99, 5.21, 12.23], [-1.28, 0.92, 12.89], [-0.0, 2.83, 13.54], [-1.49, 4.64, 14.01], [5.98, 6.65, 14.85], [4.26, 8.56, 15.51], [-2.99, 4.27, 16.16], [7.47, 6.29, 17.01], [0.0, 1.89, 17.47], [-1.28, 3.8, 18.12], [-0.0, 5.71, 18.78], [4.48, 7.52, 19.24], [-2.99, 3.33, 20.09], [1.28, 5.24, 20.74], [0.12, 0.83, 21.45], [-1.42, 2.88, 22.12], [-0.01, 4.73, 22.66], [4.67, 6.66, 23.47], [-2.87, 2.37, 23.93], [1.51, 4.27, 24.46], [2.87, 6.49, 25.53], [-1.4, 1.78, 25.72], [-0.21, 3.93, 26.65], [4.14, 4.9, 49.03], [-2.59, 9.46, 49.11], [4.13, 7.87, 49.4], [-2.59, 1.88, 46.82], [4.14, 6.55, 46.8], [6.38, 4.95, 46.8], [4.14, 4.98, 44.47], [-2.59, 9.61, 44.47], [4.14, 8.04, 44.47], [1.89, 8.08, 42.13], [4.14, 6.51, 42.13], [6.38, 4.94, 42.13], [4.14, 4.98, 39.79], [1.89, 3.41, 39.79], [4.14, 8.04, 39.79], [-2.59, 1.88, 37.46], [4.14, 6.51, 37.46], [1.89, 4.94, 37.46], [4.14, 4.98, 35.12], [-2.59, 9.61, 35.12], [4.14, 8.04, 35.12], [-2.59, 1.88, 32.79], [4.14, 6.51, 32.79], [6.38, 4.94, 32.79], [4.14, 5.03, 30.43], [-2.6, 9.61, 30.48], [4.14, 8.05, 30.46], [-2.48, 1.82, 28.09], [4.19, 6.59, 28.07], [6.52, 4.99, 28.23], [-0.35, 11.1, 49.03], [1.89, 9.46, 49.11], [-0.35, 1.67, 49.4], [1.9, 1.88, 46.82], [-0.35, 0.34, 46.8], [-7.07, 4.95, 46.8], [-0.35, 11.19, 44.47], [1.89, 9.61, 44.47], [-0.35, 1.83, 44.47], [-2.59, 1.88, 42.13], [-0.35, 0.31, 42.13], [-7.07, 4.94, 42.13], [-0.35, 11.19, 39.79], [-2.59, 9.61, 39.79], [-0.35, 1.83, 39.79], [1.89, 1.88, 37.46], [-0.35, 0.31, 37.46], [6.38, 4.94, 37.46], [-0.35, 11.19, 35.12], [1.89, 9.61, 35.12], [-0.35, 1.83, 35.12], [1.89, 1.88, 32.79], [-0.35, 0.31, 32.79], [-7.07, 4.94, 32.79], [-0.34, 11.16, 30.49], [1.87, 9.62, 30.45], [-0.3, 1.87, 30.46], [2.0, 2.01, 28.01], [-0.12, 0.25, 28.26], [2.04, 10.98, 27.83], [-0.35, 4.9, 49.03], [1.89, 3.26, 49.11], [-0.35, 7.87, 49.4], [1.9, 8.08, 46.82], [-0.35, 6.55, 46.8], [1.89, 4.95, 46.8], [-0.35, 4.98, 44.47], [1.89, 3.41, 44.47], [-0.35, 8.04, 44.47], [-2.59, 8.08, 42.13], [-0.35, 6.51, 42.13], [1.89, 4.94, 42.13], [-0.35, 4.98, 39.79], [-2.59, 3.41, 39.79], [-0.35, 8.04, 39.79], [1.89, 8.08, 37.46], [-0.35, 6.51, 37.46], [-2.59, 4.94, 37.46], [-0.35, 4.98, 35.12], [1.89, 3.41, 35.12], [-0.35, 8.04, 35.12], [1.89, 8.08, 32.79], [-0.35, 6.51, 32.79], [1.89, 4.94, 32.79], [-0.35, 5.01, 30.4], [1.91, 3.44, 30.48], [-0.4, 8.02, 30.4], [1.85, 8.02, 28.24], [-0.58, 6.45, 28.02], [1.9, 4.97, 28.15], [-4.83, 4.9, 49.03], [-2.59, 3.26, 49.11], [-4.83, 7.87, 49.4], [-2.59, 8.08, 46.82], [-4.83, 6.55, 46.8], [-2.59, 4.95, 46.8], [-4.83, 4.98, 44.47], [-2.59, 3.41, 44.47], [-4.83, 8.04, 44.47], [1.89, 1.88, 42.13], [-4.83, 6.51, 42.13], [-2.59, 4.94, 42.13], [-4.83, 4.98, 39.79], [1.89, 9.61, 39.79], [-4.83, 8.04, 39.79], [-2.59, 8.08, 37.46], [-4.83, 6.51, 37.46], [-7.07, 4.94, 37.46], [-4.83, 4.98, 35.12], [-2.59, 3.41, 35.12], [-4.83, 8.04, 35.12], [-2.59, 8.08, 32.79], [-4.83, 6.51, 32.79], [-2.59, 4.94, 32.79], [-4.85, 4.94, 30.5], [-2.57, 3.4, 30.47], [-4.83, 8.1, 30.51], [-2.72, 8.26, 27.97], [-4.87, 6.47, 28.35], [-2.81, 4.75, 28.02]], "relaxed_positions_A": [[-1.41, 6.73, 6.6], [-0.37, 8.46, 7.71], [-4.32, 4.37, 7.42], [0.03, 12.35, 8.26], [1.64, 8.09, 8.85], [3.16, 10.18, 9.55], [-7.7, 5.69, 10.28], [0.01, 7.61, 10.87], [-4.48, 3.41, 11.77], [0.0, 11.42, 12.23], [1.71, 7.12, 12.89], [2.99, 9.04, 13.54], [1.49, 10.84, 14.01], [0.0, 6.65, 14.85], [-1.71, 8.56, 15.51], [0.0, 10.47, 16.16], [1.49, 6.29, 17.01], [2.99, 8.09, 17.47], [1.71, 10.0, 18.12], [-5.98, 5.71, 18.78], [-1.49, 7.52, 19.24], [0.0, 9.53, 20.09], [-4.7, 5.24, 20.74], [3.05, 7.08, 21.43], [1.54, 9.12, 22.25], [-5.89, 4.71, 22.76], [-1.37, 6.62, 23.23], [-0.15, 8.6, 23.85], [-4.24, 4.26, 24.45], [-2.07, 5.91, 25.64], [0.64, 7.88, 25.98], [4.05, 9.24, 26.75], [-7.38, 6.73, 6.6], [2.62, 2.25, 7.71], [-1.33, 10.57, 7.42], [3.02, 6.14, 8.26], [-4.34, 8.09, 8.85], [-2.82, 10.18, 9.55], [4.26, 5.69, 10.28], [-5.96, 7.61, 10.87], [-1.49, 9.61, 11.77], [2.99, 5.21, 12.23], [-4.26, 7.12, 12.89], [-2.99, 9.04, 13.54], [4.48, 4.64, 14.01], [-5.98, 6.65, 14.85], [1.28, 2.36, 15.51], [2.99, 4.27, 16.16], [-4.48, 6.29, 17.01], [-2.99, 8.09, 17.47], [4.7, 3.8, 18.12], [5.98, 5.71, 18.78], [1.49, 1.31, 19.24], [2.99, 3.33, 20.09], [7.25, 5.24, 20.74], [-3.08, 7.2, 21.31], [-4.5, 9.19, 22.25], [6.0, 4.79, 22.74], [-7.22, 6.58, 23.48], [2.94, 2.4, 23.98], [-1.56, 10.35, 24.53], [0.43, 11.97, 25.65], [-4.86, 8.07, 26.09], [4.23, 4.32, 26.76], [4.57, 6.73, 6.6], [5.6, 8.46, 7.71], [1.66, 4.37, 7.42], [-2.96, 6.14, 8.26], [-1.35, 1.89, 8.85], [0.17, 3.98, 9.55], [-1.72, 5.69, 10.28], [5.99, 7.61, 10.87], [1.49, 3.41, 11.77], [-2.99, 5.21, 12.23], [-1.28, 0.92, 12.89], [0.0, 2.83, 13.54], [-1.49, 4.64, 14.01], [5.98, 6.65, 14.85], [4.26, 8.56, 15.51], [-2.99, 4.27, 16.16], [7.47, 6.29, 17.01], [0.0, 1.89, 17.47], [-1.28, 3.8, 18.12], [0.0, 5.71, 18.78], [4.48, 7.52, 19.24], [-2.99, 3.33, 20.09], [1.28, 5.24, 20.74], [0.13, 0.82, 21.46], [-1.41, 2.88, 22.13], [0.0, 4.73, 22.67], [4.71, 6.69, 23.46], [-2.85, 2.38, 23.96], [1.54, 4.3, 24.44], [3.05, 6.67, 25.58], [-1.33, 1.78, 25.75], [-0.18, 3.94, 26.68], [4.13, 4.9, 49.04], [-2.59, 9.46, 49.11], [4.13, 7.87, 49.41], [-2.59, 1.88, 46.82], [4.13, 6.55, 46.81], [6.37, 4.95, 46.81], [4.13, 4.98, 44.47], [-2.59, 9.61, 44.47], [4.13, 8.04, 44.47], [1.89, 8.08, 42.14], [4.13, 6.51, 42.14], [6.37, 4.94, 42.14], [4.13, 4.98, 39.8], [1.89, 3.41, 39.8], [4.13, 8.04, 39.8], [-2.59, 1.88, 37.47], [4.13, 6.51, 37.47], [1.89, 4.94, 37.47], [4.13, 4.98, 35.13], [-2.59, 9.61, 35.13], [4.13, 8.04, 35.13], [-2.59, 1.88, 32.8], [4.13, 6.51, 32.8], [6.37, 4.94, 32.8], [4.15, 5.02, 30.44], [-2.6, 9.61, 30.48], [4.14, 8.09, 30.5], [-2.49, 1.89, 28.09], [4.18, 6.68, 28.17], [6.48, 4.97, 28.17], [-0.35, 11.1, 49.04], [1.89, 9.46, 49.11], [-0.35, 1.67, 49.41], [1.89, 1.88, 46.82], [-0.35, 0.34, 46.81], [-7.07, 4.95, 46.81], [-0.35, 11.19, 44.47], [1.89, 9.61, 44.47], [-0.35, 1.83, 44.47], [-2.59, 1.88, 42.14], [-0.35, 0.31, 42.14], [-7.07, 4.94, 42.14], [-0.35, 11.19, 39.8], [-2.59, 9.61, 39.8], [-0.35, 1.83, 39.8], [1.89, 1.88, 37.47], [-0.35, 0.31, 37.47], [6.37, 4.94, 37.47], [-0.35, 11.19, 35.13], [1.89, 9.61, 35.13], [-0.35, 1.83, 35.13], [1.89, 1.88, 32.8], [-0.35, 0.31, 32.8], [-7.07, 4.94, 32.8], [-0.37, 11.19, 30.46], [1.85, 9.63, 30.48], [-0.31, 1.87, 30.48], [1.99, 1.98, 28.02], [-0.19, 0.27, 28.24], [2.0, 11.03, 27.89], [-0.35, 4.9, 49.04], [1.89, 3.26, 49.11], [-0.35, 7.87, 49.41], [1.89, 8.09, 46.82], [-0.35, 6.55, 46.81], [1.89, 4.95, 46.81], [-0.35, 4.98, 44.47], [1.89, 3.41, 44.47], [-0.35, 8.04, 44.47], [-2.59, 8.08, 42.14], [-0.35, 6.51, 42.14], [1.89, 4.94, 42.14], [-0.35, 4.98, 39.8], [-2.59, 3.41, 39.8], [-0.35, 8.04, 39.8], [1.89, 8.08, 37.47], [-0.35, 6.51, 37.47], [-2.59, 4.94, 37.47], [-0.35, 4.98, 35.13], [1.89, 3.41, 35.13], [-0.35, 8.04, 35.13], [1.89, 8.08, 32.8], [-0.35, 6.51, 32.8], [1.89, 4.94, 32.8], [-0.34, 5.0, 30.41], [1.92, 3.42, 30.49], [-0.4, 8.03, 30.43], [1.84, 8.1, 28.19], [-0.52, 6.48, 28.06], [1.88, 4.99, 28.21], [-4.83, 4.9, 49.04], [-2.59, 3.26, 49.11], [-4.84, 7.87, 49.41], [-2.59, 8.09, 46.82], [-4.83, 6.55, 46.81], [-2.59, 4.95, 46.81], [-4.83, 4.98, 44.47], [-2.59, 3.41, 44.47], [-4.83, 8.04, 44.47], [1.89, 1.88, 42.14], [-4.83, 6.51, 42.14], [-2.59, 4.94, 42.14], [-4.83, 4.98, 39.8], [1.89, 9.61, 39.8], [-4.83, 8.04, 39.8], [-2.59, 8.08, 37.47], [-4.83, 6.51, 37.47], [-7.07, 4.94, 37.47], [-4.83, 4.98, 35.13], [-2.59, 3.41, 35.13], [-4.83, 8.04, 35.13], [-2.59, 8.08, 32.8], [-4.83, 6.51, 32.8], [-2.59, 4.94, 32.8], [-4.86, 4.98, 30.48], [-2.57, 3.42, 30.5], [-4.82, 8.09, 30.52], [-2.71, 8.25, 27.96], [-4.87, 6.47, 28.33], [-2.76, 4.83, 28.07]], "largest_force_eV_per_A": 0.033}, "notes_on_the_results": {"warnings": ["The joined cell has rearranged, moving an atom of Ag in AgAlSe₂ by 1.8 Å, and another search could end elsewhere.", "The crystals have begun to react or mix, and the values include that. These atoms have lost at least half of their shortest bonds to their own crystal, and are bonded to the other: 1 Ag of AgAlSe₂ (from Se to Sc) and 1 Ag of AgAlSe₂ (from Se to Sn)."]}, "run_times": ["structure search with the learned potential PET-MAD and D3 (216 atoms): 441 s on 16 vCPUs (AMD EPYC).", "r²SCAN+rVV10 potentials and edges of a bulk crystal in our DFT code, 2 runs (3 to 8 atoms): 4 to 6 s each on 16 vCPUs (AMD EPYC).", "HSE06 band edges of a bulk crystal in our DFT code, 2 runs (3 to 8 atoms): 9 to 10 s each on 16 vCPUs (AMD EPYC).", "r²SCAN+rVV10 relaxation of a slab in our DFT code, 5 runs (96 to 216 atoms): 73 to 1,685 s each on 16 vCPUs (AMD EPYC, Intel Xeon).", "r²SCAN+rVV10 single point of a slab in our DFT code, 5 runs (96 to 216 atoms): 71 to 662 s each on 16 vCPUs (Intel Xeon)."]}